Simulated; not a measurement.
{"series": "Core-level shifts of the host's atoms around a guest on a site of Mg next to N on a site of O in rock-salt MgO", "what_changes": "the guest and the charge, and with them at times the shape or the kind of site", "about": "These values are gathered from the members' own records, and the series may have further members that aren't given here. A pair of members is compared in the methods that have both. The methods disagree on it if two put it in opposite orders, each by more than any stated margin, and it's otherwise too close to tell if one is within that margin. Signs are counted likewise. A percentage is null where the mean size is within the margin. Agreement between methods doesn't show that they're right.", "quantities": [{"quantity": "the Mg 2p shift of the defect's own Mg, or else of the one whose bonds it changes most, or if our count of bonds finds none, of the one within 5.5 Å that has the largest initial-state shift, against its own site in the perfect crystal (or, if it's on none, the mean of the sites), in eV", "methods_and_checks": ["Each is a ΔSCF shift in VASP, with a whole core hole, on r²SCAN's structure in a cell of 160 sites, and is positive for a higher binding energy. A small v is a vacancy. This method missed its lab check: r²SCAN's shifts of hosts' atoms were a mean 56% off those measured for the same bonds at surfaces, at interfaces and in films, mostly too large at charged defects and too small at neutral ones, and its shifts of guests were 89% off. That of Si–H in silicon had the wrong sign, and no metal's line was checked. In our test on one pair of gas molecules, the frozen core of this PAW file for Mg made the Mg 2p shift 13% larger than all-electron ΔSCF's in PySCF."], "members": [{"member": "Al_Mg–N_O(0)", "note": "The Mg is on or near a site of its own, 2.1 Å from the nearest part of the defect, and has 1 N at 2.07 Å and 5 O at 2.11 to 2.14 Å.", "r²SCAN": -0.53, "HSE06": -0.53, "PBEsol": -0.5}, {"member": "B_Mg–N_O(-2)", "note": "The Mg is on or near a site of its own, 2.2 Å from the nearest part of the defect, and has 5 O at 2.06 to 2.15 Å, 1 N at 2.17 Å and 1 B at 2.51 Å. A list of an atom's neighbours stops at twelve or fourteen, and may skip mere contacts, so more atoms can lie within its range of lengths.", "r²SCAN": -0.78, "HSE06": -0.78, "PBEsol": -0.75}, {"member": "B_Mg–N_O(0)", "note": "The Mg is on or near a site of its own, 2.1 Å from the nearest part of the defect, and has 5 O at 2.02 to 2.17 Å, 1 N at 2.12 Å and 1 B at 2.35 Å.", "r²SCAN": -0.07, "HSE06": -0.08, "PBEsol": -0.06}, {"member": "Ga_Mg–N_O(0)", "note": "The Mg is on or near a site of its own, 2.1 Å from the nearest part of the defect, and has 1 N at 2.09 Å and 5 O at 2.10 to 2.14 Å.", "r²SCAN": -0.44, "HSE06": -0.44, "PBEsol": -0.41}], "agreement": {"margin": 0.1, "all methods": {"on_each_member's_sign": {"agree": 3, "disagree": 0, "too_close_to_tell": 1}, "on_each_pair's_order": {"agree": 5, "disagree": 0, "too_close_to_tell": 1}}, "HSE06 against r²SCAN": {"on_each_member's_sign": {"agree": 3, "disagree": 0, "too_close_to_tell": 1}, "on_each_pair's_order": {"agree": 5, "disagree": 0, "too_close_to_tell": 1}, "mean_difference": -0.0025, "mean_absolute_difference_as_percent_of_the_mean_size": 0.5, "mean_absolute_difference_in_changes_between_members_as_percent_of_their_mean_size": 1.4}, "PBEsol against r²SCAN": {"on_each_member's_sign": {"agree": 3, "disagree": 0, "too_close_to_tell": 1}, "on_each_pair's_order": {"agree": 5, "disagree": 0, "too_close_to_tell": 1}, "mean_difference": 0.025, "mean_absolute_difference_as_percent_of_the_mean_size": 5.5, "mean_absolute_difference_in_changes_between_members_as_percent_of_their_mean_size": 2.7}}}]}